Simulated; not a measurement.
{"formula": "Ta9NbO25", "space_group": "I-4", "property": "Bader charges", "method": {"name": "r²SCAN, with Bader's analysis of the density", "program": "our DFT code", "known_error": "In our tests on over 100 crystals, our DFT code's and VASP's mean charges of an element differed by 0.01 e in the median, and by about 0.3 e at most, in perchlorates, where our DFT code's match a calculation with all the electrons."}, "notes": ["Sites are numbered by element in the order of the structure's list, and are given only where an element's atoms differ by 0.05 e or more.", "A Bader charge is not an oxidation state: in a salt it's usually smaller, and in an alloy it also counts how the atoms share the space.", "Our own script averages the atoms' charges, and gives any maximum of the density on a bond between two like atoms of a non-metal or metalloid to those atoms.", "The values leave out spin–orbit coupling.", "The remaining notes are on the crystal's structure and ground state.", "In a wide-gap oxide of Ti, V, Nb, Ta, Mo or W, the gap in r²SCAN is typically 0 to 15% below the measured edge of absorption, by our tests."], "values": {"mean_charges_e": {"Ta": 3.06, "Nb": 2.78, "O": -1.21}, "charges_of_unlike_sites_e": {"Ta1": 3.13, "Ta2": 3.06, "Ta3": 3.05, "O1": -1.19, "O2": -1.18, "O3": -1.17, "O4": -1.18, "O5": -1.27, "O6": -1.28, "O7": -1.2}, "mean_basin_volumes_Å3": {"Ta": 9.4, "Nb": 10.8, "O": 15.0}}, "structure": {"cell": {"a": 15.835, "c": 3.821}, "sites": [["Ta", "2a", 0, 0, 0], ["Ta", "8g", 0.1008, 0.22, 0.0051], ["Ta", "8g", 0.1207, 0.6795, 0.9912], ["Nb", "2c", 0, 0.5, 0.25], ["O", "2b", 0, 0, 0.5], ["O", "8g", 0.0129, 0.7217, 0.9999], ["O", "8g", 0.0507, 0.1157, 0.0031], ["O", "8g", 0.0598, 0.4221, 0.5085], ["O", "8g", 0.1124, 0.2517, 0.5048], ["O", "8g", 0.1497, 0.6606, 0.4936], ["O", "8g", 0.177, 0.7859, 0.9957]], "relaxed_in": "r²SCAN", "starting_structure": "a guess, made by putting other elements into another crystal's structure, and relaxing or resizing it with learned potentials"}, "ground_state": {"method": "r²SCAN", "program": "our DFT code", "energy_above_hull_meV_per_atom": 0, "magnetic_order": "none"}, "notes_on_the_results": {"notes": ["The basins leave out 2% of the cell, where the density is under 0.001 electrons per bohr³."]}, "run_times": {"this_property": ["Our DFT code, r²SCAN single point with Bader charges (35 atoms, 80 k-points): 18 s on 16 vCPUs (AMD EPYC)."]}}